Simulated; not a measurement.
{"property": "ideal shear strength", "host": "Ni3Si", "host_structure": "L1₂", "load": "shear on (1 1 1) along [1 1 -2]", "series": ["Ideal strengths of L1₂ Ni3Si", "The ideal strength of L1₂ crystals in shear on (1 1 1) along [1 1 -2]"], "definition": "The crystal's (1 1 1) planes, whose normal is z, are sheared evenly towards [1 1 -2], which is x, with its atoms and the other five stresses relaxed. The ideal strength is the first peak of the true stress against the engineering strain, along a path that keeps the cell's periodicity and the symmetry that the load leaves. It is an upper bound for a crystal with no defects, and real ones usually fail far below it.", "method": "r²SCAN, PBEsol and RPBE each relaxed the crystal and followed its own path, in VASP 6.6.1 (a patched build), in a cell of 4 atoms with 3,456 k-points and Methfessel–Paxton smearing of 0.2 eV. All values are from plane waves to 600 eV and the PAW datasets Ni_sv_GW and Si. Stresses were corrected for the basis's Pulay stress. An optimiser of ours relaxed whatever the load's symmetry leaves free, until what was left should change the stress by about 1% or 0.02 GPa, though a point, even the peak, can be some 6% high where the crystal is about to give way. The highest point was then nudged, within that symmetry, and relaxed again more tightly. A fall of under 2% or 0.12 GPa isn't counted as a peak. The peak is the highest calculated point, so its strain can be off by half a step, and its stress can be about 2% low. The runs had no spin, and at the highest stress a start from parallel moments found no lower state. r²SCAN's path was tested near its highest stress, and further back if it was unstable there. The test took the phonons by finite displacements (Phonopy), at the 8 wavevectors of a supercell of 32 atoms with 240 k-points, and long waves in every direction from the elastic constants under that stress. It misses instabilities at other wavevectors, and any that has healed by that strain. Wavevectors are in the conventional cell's reciprocal vectors. There is no spin–orbit coupling, zero-point motion or temperature.", "known_errors": "On the cases calculated so far, the main method missed its check against published measurements, most of them taken from abstracts or at second hand: a crystal's lowest limit in shear differed from the stress at an indenter's first pop-in by 38% (1.9 GPa) at the median of 22 crystals, and was the higher in 12, and the order was right in 83% of the pairs whose measurements differ by over 30%. In a sample of cases, a finer k-mesh with less smearing moved most peaks by under 1%, but several metals' by up to 7%. Where a curve pauses, the mesh can also decide whether that pause counts as the first peak, and so change the value severalfold. Single points in a second code, our DFT code, on the same structures gave most peak stresses within 2%, and all over 1 GPa within 6%. A metal's first slope is less certain than its peak. ", "peak_stress_GPa": {"r2SCAN": 8.85, "PBEsol": 8.72, "RPBE": 7.33}, "agreement": "The methods span 1.52 GPa, or 18% of their mean size.", "strain_at_the_peak_percent": {"r2SCAN": 15.8, "PBEsol": 15.8, "RPBE": 15.9}, "how_the_path_ends": {"r2SCAN, PBEsol and RPBE": "The stress passes through a smooth peak."}, "earlier_instability": "In r²SCAN the path becomes unstable at about 5.7% strain and 4.98 GPa, which is 56% of its highest stress, by a soft phonon at q = (0.5, 0.5, 0.5). Beyond that the crystal would leave this path. It may fail there, or turn into a less symmetric form that carries more, which wasn't followed.", "peak_stress_over_modulus_under_this_load_r2SCAN": 0.087, "unstrained_crystal": {"space_group": "Pm-3m (221)", "conventional_cell_to_which_the_indices_refer": {"r2SCAN": {"a_ang": 3.463}, "PBEsol": {"a_ang": 3.463}, "RPBE": {"a_ang": 3.533}}, "modulus_under_this_load_from_the_elastic_constants_r2SCAN_GPa": 102, "the_same_from_a_parabola_through_the_path's_first_three_points_r2SCAN_GPa": 102, "structure_r2SCAN": {"cell_ang": [[1.414, -2.448, 1.999], [1.414, 2.448, 1.999], [-2.827, 0.0, 1.999]], "atoms_ang": ["Ni -0.707 1.224 1.999", "Ni -0.707 -1.224 1.999", "Ni 1.414 0.000 1.999", "Si 0.000 0.000 0.000"]}}, "path_r2SCAN": {"columns": ["strain_percent", "stress_GPa", "energy_meV_per_atom", "volume_change_percent", "strain_along_z_percent", "the_Ni–Si_bond_that_stretches_most_ang"], "rows": ["0.0 | 0.0 | 0.0 | 0.0 | 0.0 | 2.448", "1.4 | 1.39 | 0.7 | 0.0 | 0.0 | 2.463", "3.5 | 3.32 | 3.9 | 0.1 | 0.1 | 2.487", "7.0 | 5.91 | 14.6 | 0.2 | 0.3 | 2.529", "10.5 | 7.64 | 30.3 | 0.4 | 0.7 | 2.573", "14.0 | 8.66 | 49.1 | 0.6 | 1.1 | 2.62", "14.9 | 8.82 | 54.2 | 0.7 | 1.2 | 2.633", "15.8 | 8.85 | 59.3 | 0.7 | 1.3 | 2.645", "17.5 | 8.7 | 69.3 | 0.8 | 1.6 | 2.67", "21.0 | 7.77 | 88.1 | 1.1 | 2.1 | 2.722"]}, "tests_of_stability_r2SCAN": {"columns": ["strain_percent", "lowest_phonon", "stiffness_of_the_softest_long_wave_GPa"], "rows": ["3.5 | 1.49 THz at q = (0.5, 0.5, 0.5) | 79.8", "7.0 | 1.12i THz at q = (0.5, 0.5, 0.5) | 60.8", "14.0 | 3.16i THz at q = (0.5, 0.5, 0.5) | 14.7"]}, "path_PBEsol_strain_percent_and_stress_GPa": "0.0 0.0; 1.4 1.36; 3.5 3.24; 7.0 5.82; 10.5 7.65; 14.0 8.61; 15.8 8.72; 17.5 8.63; 19.2 8.35; 21.0 7.92", "path_RPBE_strain_percent_and_stress_GPa": "0.0 0.0; 1.4 1.17; 3.5 2.77; 7.0 4.97; 10.5 6.45; 14.0 7.21; 15.9 7.33; 17.5 7.25; 19.2 6.98; 21.0 6.61", "at_the_highest_stress_r2SCAN": {"space_group": "C2/m (12)", "stresses_xx_yy_zz_yz_xz_xy_GPa_tension_positive": [-0.01, -0.01, -0.01, 0.0, 8.85, 0.0], "bonds_in_the_cell_with_their_lengths_unstrained_and_here_ang": ["2 Ni–Ni: 2.45 to 2.65", "2 Ni–Si: 2.45 to 2.65", "2 Ni–Ni: 2.45 to 2.48", "2 Ni–Si: 2.45 to 2.48", "4 Ni–Ni: 2.45 to 2.42", "4 Ni–Si: 2.45 to 2.42", "4 Ni–Ni: 2.45 to 2.41", "4 Ni–Si: 2.45 to 2.41"], "structure": {"cell_ang": [[1.701, -2.481, 2.026], [1.701, 2.481, 2.026], [-2.458, 0.0, 2.026]], "atoms_ang": ["Ni -0.378 1.241 2.026", "Ni -0.378 -1.241 2.026", "Ni 1.701 0.000 2.026", "Si 0.000 0.000 0.000"]}}, "run_times": ["r²SCAN relaxation of the crystal, in VASP (4 atoms): 298 s on 16 vCPUs (AMD EPYC).", "r²SCAN relaxations along the path, in VASP, 4 runs (4 atoms): 1,286 to 1,988 s each on 16 vCPUs (AMD EPYC, Intel Xeon).", "r²SCAN single point at the peak, and a trial of moments, in VASP (4 atoms): 1,971 s on 16 vCPUs (Intel Xeon).", "r²SCAN phonons and stiffness of the unstrained crystal, in VASP (32 atoms): 4,963 s on 32 vCPUs (AMD EPYC).", "r²SCAN phonons and stiffness of the strained crystal, in VASP, 3 runs (32 atoms): 25,712 to 31,822 s each on 32 vCPUs (AMD EPYC, Intel Xeon).", "PBEsol relaxation of the crystal, in VASP (4 atoms): 33 s on 16 vCPUs (AMD EPYC).", "PBEsol relaxations along the path, in VASP, 2 runs (4 atoms): 785 to 1,282 s each on 16 vCPUs (AMD EPYC, Intel Xeon).", "RPBE relaxation of the crystal, in VASP (4 atoms): 37 s on 16 vCPUs (AMD EPYC).", "RPBE relaxations along the path, in VASP, 2 runs (4 atoms): 1,017 to 1,387 s each on 16 vCPUs (AMD EPYC, Intel Xeon)."]}